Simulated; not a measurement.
{"formula": "SrSb2B4O12", "space_group": "C2/c", "property": "elastic stiffness", "method": {"name": "r²SCAN, from the stresses under strains of about 1% with the atoms relaxed, at 0 K", "program": "dft", "known_error": "In our tests of r²SCAN on semiconductors and insulators without moments, the bulk modulus was typically 6% from the measured one (167 crystals), and the shear modulus 4%, mostly too high (57)."}, "notes": ["The constants are the independent ones, in Voigt's notation, with x along a and y in the plane of a and b.", "The first three moduli are a polycrystal's, as Hill's means of Reuss's and Voigt's bounds, and they give the sound speeds and the Debye temperature. The hydrostatic bulk modulus is a single crystal's, in the limit of zero pressure. The minimum conductivity is Cahill's estimate of what vibrations alone would carry in the same solid fully disordered, at high temperature, and isn't the crystal's.", "An elastically stable crystal can still have unstable vibrations.", "The values leave out spin–orbit coupling.", "The remaining notes are on the crystal's structure and ground state.", "The gap in r²SCAN is typically 20 to 30% too narrow, by our tests."], "caution": "Some of these results are doubtful; see the notes after them.", "structure": {"cell": {"a": 6.787, "b": 11.693, "c": 11.272, "beta": 100.93}, "sites": [["Sr", "4e", 0, 0.5351, 0.25], ["Sb", "4c", 0.25, 0.25, 0], ["Sb", "4e", 0, 0.1944, 0.25], ["B", "8f", 0.1222, 0.0248, 0.8916], ["B", "8f", 0.1527, 0.1672, 0.6164], ["O", "8f", 0.0361, 0.2581, 0.576], ["O", "8f", 0.0773, 0.0569, 0.6206], ["O", "8f", 0.1468, 0.325, 0.3387], ["O", "8f", 0.1712, 0.0786, 0.3499], ["O", "8f", 0.2063, 0.1815, 0.1514], ["O", "8f", 0.2201, 0.4063, 0.0626]], "relaxed_in": "r²SCAN", "starting_structure": "a guess, made by putting other elements into another crystal's structure, and relaxing or resizing it with learned potentials"}, "values": {"bulk_modulus_GPa": 84.4, "shear_modulus_GPa": 36.2, "young_modulus_GPa": 95.0, "poisson_ratio": 0.31, "elastically_stable": true, "elastic_constants_GPa": {"C11": 149, "C12": 69.3, "C13": 66.3, "C22": 178, "C23": 57.4, "C33": 95.2, "C44": 53.7, "C55": 54.5, "C66": 58.7, "C15": 35.8, "C25": -11.5, "C35": -22.2, "C46": 33.3}, "density_g_per_cm3": 4.28, "hydrostatic_bulk_modulus_GPa": 79.0, "bulk_modulus_bounds_GPa": [79.0, 89.8], "shear_modulus_bounds_GPa": [23.7, 48.7], "universal_anisotropy_index": 5.4, "bulk_over_shear_modulus": 2.33, "young_moduli_along_x_y_z_GPa": [44.1, 129, 33.9], "linear_compressibilities_along_x_y_z_per_TPa": [-0.29, 2.76, 10.2], "longitudinal_sound_speed_km_per_s": 5.57, "transverse_sound_speed_km_per_s": 2.91, "mean_sound_speed_km_per_s": 3.25, "debye_temperature_K": 428, "minimum_lattice_thermal_conductivity_W_per_m_K": 1.2}, "ground_state": {"method": "r²SCAN", "program": "dft", "energy_above_hull_meV_per_atom": 0, "magnetic_order": "none"}, "notes_on_the_results": {"notes": ["The crystal is so anisotropic that its polycrystal's shear modulus, and what follows from that, is only a rough guide."]}, "run_times": {"this_property": ["r²SCAN relaxation in a fixed cell for the elastic constants, 9 runs (38 atoms, 45 k-points): from 24 s (6 steps) to 52 s (8 steps) on 16 vCPUs (AMD EPYC), summing to 5.4 min."]}}